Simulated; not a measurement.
{"property": "wetting of a surface by a metal: the energies of its first pseudomorphic layers", "metal": "Zr", "substrate": "Ti(0001)", "series": ["Whole layers on Ti(0001), by the metal", "Whole layers of Zr, by the substrate"], "slab": "The slab was cut from the bulk crystal, and its lowest 2 atoms are held. Its cell has 8 atoms.", "method": "Plane-wave PAW DFT, with a dipole correction, a 16×16 k-mesh and 0.15 eV of Gaussian smearing, from which the energies are extrapolated to none. r²SCAN+rVV10 (cutoff 450 eV) chose the structures. PBEsol (420 eV), rev-vdW-DF2 (420 eV) and RPBE (420 eV) relaxed those again wherever they give a value, with no wider search. Each of these has its own lattice constant, with r²SCAN+rVV10's c/a. In the DFT code each final energy had a search for lower electronic states with collinear spins, which doesn't try every magnetic order. There is no spin–orbit, zero-point or thermal term, and no vibrations were calculated. The free atom is in each method's lowest state, which needn't be the real atom's.", "search": "Each layer has one atom in the face's smallest cell. It was relaxed from each deep hollow of the best stack so far. Each method then relaxed the best again from a shifted start with no symmetry, while the other places may be saddles. The buried layer began as the first, with its atom and the substrate's top one swapped. The face's smallest cell allows nothing with a longer period, such as a slightly denser or looser layer, a dislocation, a ripple, or an alloy or antiferromagnetic order within a layer, any of which could lie lower. The clean face is unreconstructed too, which favours wetting where the real one reconstructs.", "definitions": "A layer's energy is the best stack's with it less the best without it, for each atom, over the unstrained bulk metal. If the first is negative, a whole layer is lower than large islands on this bare surface, so the metal wets it in equilibrium. If it's positive, this pseudomorphic layer alone doesn't wet.", "known_errors": "This method missed our own mark against measurements. In r²SCAN+rVV10 the first layer's sign gave the observed growth in 29 of 35 pairs, and wrongly said 'wets' in 1 and 'does not wet' in 5, while guessing that metals alone are wetted gets 29. Most of the latter misses are cobalt's. Real growth needn't be in equilibrium, and no nitride or carbide was among those pairs. On twelve of their own faces, metals' layers, which should be zero, were within 0.04 eV of it (about 1% of their cohesive energies). The smallest cell can hold a layer that isn't stable. Growing a stack layer by layer can miss a lower one. ", "doubts": ["Some of these results are doubtful; see the notes after them."], "layers'_energies_over_the_bulk_metal_eV": {"layer 1": {"r²SCAN+rVV10": 0.17, "PBEsol": 0.06, "rev-vdW-DF2": 0.09, "RPBE": 0.13}, "layer 2": {"r²SCAN+rVV10": 0.19, "PBEsol": 0.13, "rev-vdW-DF2": 0.15, "RPBE": 0.15}, "layer 3": {"r²SCAN+rVV10": 0.17, "PBEsol": 0.12, "rev-vdW-DF2": 0.13, "RPBE": 0.15}}, "agreement_on_the_sign": {"layer 1": "all 4 methods agree", "layer 2": "all 4 methods agree", "layer 3": "all 4 methods agree"}, "first_layer's_change_of_the_surface_energy_J_per_m2": {"r²SCAN+rVV10": 0.37, "PBEsol": 0.13, "rev-vdW-DF2": 0.19, "RPBE": 0.27}, "first_layer's_binding_against_free_atoms_eV": {"r²SCAN+rVV10": 5.79, "PBEsol": 6.73, "rev-vdW-DF2": 6.27, "RPBE": 5.53}, "first_layer_buried_under_the_substrate's_top_layer_over_lying_on_it_eV": {"r²SCAN+rVV10": 0.21, "PBEsol": 0.28, "rev-vdW-DF2": 0.26, "RPBE": 0.2}, "free_atom's_unpaired_electrons": {"r²SCAN+rVV10": 4.0, "PBEsol": 4.0, "rev-vdW-DF2": 2.0, "RPBE": 2.0}, "bulk_metal_cohesive_energy_eV": {"r²SCAN+rVV10": 5.96, "PBEsol": 6.79, "rev-vdW-DF2": 6.35, "RPBE": 5.66}, "in_r²SCAN+rVV10": {"surface_cell_ang": [[2.928, 0.0], [1.464, 2.536]], "bulk_metal": "hcp, with a = 3.234 Å and c = 5.139 Å", "principal_strains_of_the_layers_percent": {"against its own hcp (0001)": [-9.5, -9.5]}, "clean_slab": {"work_function_eV": 4.09}, "with 1 layer": {"neighbours_beneath_from_the_first_layer_up": ["2 Ti at 3.06 Å and 1 Ti at 3.07 Å, and straight above Ti at a depth of 4.85 Å"], "top_layer's_other_places_over_this_one_eV": {"3 Ti at 3.08 Å": 0.03}, "Hirshfeld_moments_from_the_first_layer_up_muB": [-0.69], "top_layer's_d_band_centre_within_-10_to_8_eV_of_the_Fermi_level_eV": 1.56, "work_function_eV": 4.42, "atoms_ang": ["Ti 0.000 0.000 2.000", "Ti 2.928 1.690 4.313", "Ti 0.000 0.000 6.683", "Ti 2.928 1.690 8.986", "Ti 0.000 0.000 11.305", "Ti 2.928 1.690 13.611", "Ti 0.000 -0.001 15.946", "Ti 2.928 1.690 18.237", "Zr 4.392 2.535 20.794"]}, "with 2 layers": {"neighbours_beneath_from_the_first_layer_up": ["2 Ti at 3.04 Å and 1 Ti at 3.44 Å", "2 Zr at 3.17 Å"], "top_layer's_other_places_over_this_one_eV": {"1 Zr at 3.30 Å and 2 Zr at 3.31 Å": 0.03}, "Hirshfeld_moments_from_the_first_layer_up_muB": [0.0, 0.48], "top_layer's_d_band_centre_within_-10_to_8_eV_of_the_Fermi_level_eV": 1.69, "work_function_eV": 4.51, "atoms_ang": ["Ti 0.000 0.000 2.000", "Ti 2.928 1.690 4.313", "Ti -0.003 -0.002 6.680", "Ti 2.922 1.686 8.986", "Ti -0.008 -0.004 11.302", "Ti 2.918 1.686 13.606", "Ti -0.012 -0.016 15.952", "Ti 2.916 1.703 18.209", "Zr 4.377 2.035 20.852", "Zr 7.306 4.497 23.664"]}, "with 3 layers": {"neighbours_beneath_from_the_first_layer_up": ["2 Ti at 3.07 Å and 1 Ti at 3.28 Å", "1 Zr at 3.21 Å, 1 Zr at 3.22 Å and 1 Zr at 3.75 Å", "2 Zr at 3.18 Å and 1 Zr at 3.70 Å, and straight above Zr at a depth of 5.68 Å"], "top_layer's_other_places_over_this_one_eV": {"3 Zr at 3.32 Å": 0.05}, "Hirshfeld_moments_from_the_first_layer_up_muB": [0.01, 0.0, 0.5], "top_layer's_d_band_centre_within_-10_to_8_eV_of_the_Fermi_level_eV": 1.68, "work_function_eV": 4.49, "atoms_ang": ["Ti 0.000 0.000 2.000", "Ti 2.928 1.690 4.313", "Ti -0.002 0.000 6.679", "Ti 2.924 1.691 8.984", "Ti -0.005 0.001 11.300", "Ti 2.921 1.693 13.604", "Ti -0.009 0.003 15.948", "Ti 2.918 1.719 18.209", "Zr 4.379 2.309 20.844", "Zr 7.305 4.727 23.705", "Zr 8.769 4.859 26.521"]}, "with the buried layer": {"top_atoms_ang": ["Ti 2.928 1.695 13.622", "Ti 0.000 0.005 15.895", "Zr 2.928 1.696 18.526", "Ti 4.392 2.541 20.984"]}}, "notes_on_the_results": {"doubts": ["The clean slab is magnetic in r²SCAN+rVV10, PBEsol, rev-vdW-DF2 and RPBE, which may be an artefact, and the energies there include whatever of that magnetism the metal quenches.", "With the stack of 1, a layer moved from r²SCAN+rVV10's structure by 0.9 Å in PBEsol and 0.9 Å in rev-vdW-DF2, so that energy is of another structure, which also affects any that is counted from it."]}, "run_times": ["r²SCAN+rVV10 relaxation of a bulk metal in the DFT code, 2 runs (2 atoms): 12 to 15 s each on 8 vCPUs (AMD EPYC).", "r²SCAN+rVV10 relaxation of a clean slab (8 atoms): 199 s on 16 vCPUs (AMD EPYC).", "r²SCAN+rVV10 relaxation of whole layers, with the search for lower states, in the DFT code, 15 runs (9 to 11 atoms): 451 to 1,854 s each on 8 vCPUs (AMD EPYC, Intel Xeon).", "r²SCAN+rVV10 relaxation of whole layers from a shifted start, with no symmetry, in the DFT code, 4 runs (9 to 11 atoms): 163 to 514 s each on 8 vCPUs (AMD EPYC).", "PBEsol relaxation of a bulk metal in the DFT code, 2 runs (2 atoms): 9 to 10 s each on 8 vCPUs (AMD EPYC).", "PBEsol relaxation of a clean slab (8 atoms): 15 s on 16 vCPUs (AMD EPYC).", "PBEsol relaxation of whole layers, with the search for lower states, in the DFT code, 5 runs (9 to 11 atoms): 311 to 616 s each on 8 vCPUs (AMD EPYC).", "PBEsol relaxation of whole layers from a shifted start, with no symmetry, in the DFT code, 4 runs (9 to 11 atoms): 254 to 472 s each on 8 vCPUs (AMD EPYC).", "rev-vdW-DF2 relaxation of a bulk metal in the DFT code, 2 runs (2 atoms): 9 to 14 s each on 8 vCPUs (AMD EPYC).", "rev-vdW-DF2 relaxation of a clean slab (8 atoms): 16 s on 16 vCPUs (AMD EPYC).", "rev-vdW-DF2 relaxation of whole layers, with the search for lower states, in the DFT code, 4 runs (9 to 11 atoms): 308 to 612 s each on 8 vCPUs (AMD EPYC).", "rev-vdW-DF2 relaxation of whole layers from a shifted start, with no symmetry, in the DFT code, 4 runs (9 to 11 atoms): 227 to 285 s each on 8 vCPUs (AMD EPYC, Intel Xeon).", "RPBE relaxation of a bulk metal in the DFT code, 2 runs (2 atoms): 9 s each on 8 vCPUs (AMD EPYC).", "RPBE relaxation of a clean slab (8 atoms): 10 s on 16 vCPUs (AMD EPYC).", "RPBE relaxation of whole layers, with the search for lower states, in the DFT code, 4 runs (9 to 11 atoms): 317 to 544 s each on 8 vCPUs (AMD EPYC).", "RPBE relaxation of whole layers from a shifted start, with no symmetry, in the DFT code, 4 runs (9 to 11 atoms): 213 to 614 s each on 8 vCPUs (AMD EPYC).", "r²SCAN+rVV10 single point of a clean slab, with the search for lower states, in the DFT code (8 atoms): 87 s on 16 vCPUs (AMD EPYC).", "r²SCAN+rVV10 states of a free atom in the DFT code (1 atoms): 291 s on 8 vCPUs (AMD EPYC).", "PBEsol single point of a clean slab, with the search for lower states, in the DFT code (8 atoms): 73 s on 16 vCPUs (AMD EPYC).", "PBEsol states of a free atom in the DFT code (1 atoms): 100 s on 8 vCPUs (AMD EPYC).", "rev-vdW-DF2 single point of a clean slab, with the search for lower states, in the DFT code (8 atoms): 48 s on 16 vCPUs (AMD EPYC).", "rev-vdW-DF2 states of a free atom in the DFT code (1 atoms): 60 s on 8 vCPUs (AMD EPYC).", "RPBE single point of a clean slab, with the search for lower states, in the DFT code (8 atoms): 84 s on 16 vCPUs (AMD EPYC).", "RPBE states of a free atom in the DFT code (1 atoms): 22 s on 8 vCPUs (AMD EPYC)."]}